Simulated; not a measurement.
{"formula": "Sc5Sn3P", "space_group": "P6_3/mcm", "property": "magnetic ground state among collinear orders", "method": {"name": "r²SCAN", "program": "dft", "known_error": "On metals with no moment on V to Ni or in an f shell in our tests, it told rightly whether a magnet has a net moment or is an antiferromagnet in 4 of 7, gave moments to 7 of 18 that have no magnetic order, and made weak magnets' moments several times too large. Its competing phases and elements may have used any of our builds. Put on one zero, their energies agreed within 0.13 meV per atom in nine of ten, but about one magnetic run in fifty ended in another state."}, "notes": ["The moments are spins alone, and a site's is that within a sphere whose radius is about 0.4 of its atom's shortest bond.", "A label such as Sc1 counts that element's sites, in the structure's order.", "The values with spin–orbit coupling rest on a further run, with no atom moved and the spins started along c. All the others leave it out."], "caution": "Some of these results are doubtful; see the notes after them.", "values": {"magnetic_order": "antiferromagnetic", "kind_of_order_is_decided_in_this_method": false, "net_moment_μB_per_formula_unit": 0.0, "site_moments_μB": {"Sc1": [0.2, -0.2]}, "with_spin_orbit": {"sizes_of_spin_moments_μB": {"Sc": {"from": 0.0, "to": 0.19}}}, "without_it_on_the_same_k_points": {"sizes_of_spin_moments_μB": {"Sc": {"from": 0.0, "to": 0.19}}}, "list_of_orders": [{"order": "the ground state's order (spins opposed in all of the Sc1–Sc1 pairs at 4.93 Å)", "energy_meV_per_magnetic_atom": -0.9}, {"order": "no moments", "energy_meV_per_magnetic_atom": 0}]}, "structure": {"cell": {"a": 8.566, "c": 6.225}, "sites": [["Sc", "4d", "1/3", "2/3", 0], ["Sc", "6g", 0.24, 0, 0.25], ["Sn", "6g", 0.5995, 0, 0.25], ["P", "2b", 0, 0, 0]], "relaxed_in": "r²SCAN", "starting_structure": "a guess, made by putting other elements into another crystal's structure, and relaxing or resizing it with learned potentials"}, "ground_state": {"method": "r²SCAN", "program": "dft", "energy_above_hull_meV_per_atom": 0}, "notes_on_the_results": {"notes": ["By their coarse meshes of k-points, the list's energies can be several meV off.", "The magnetic order is undecided, since the lowest states are too close to rank with confidence. The values are for one of them. Spins are parallel out to 3.11 Å, and opposed in all of the Sc1–Sc1 pairs at 4.95 Å and in all at 5.84 Å. The spins form alternating (100) layers, 2.5 to 4.9 Å apart. Only some starts reach its moments, and DFT often gives such a metal moments that the real one lacks, so this one's may not be real.", "This is the lowest state found from 15 collinear starts. The list's distances and energies, per magnetic atom, are from rougher runs with fewer k-points, on the structure relaxed from parallel spins. With the two compared states relaxed and with the full k-points, this state lies 2.7 meV per magnetic atom below the state without moments. The atoms that count as magnetic here are 2/5 of the Sc."]}}